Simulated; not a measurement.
{"formula": "Sc2Pt5Au", "space_group": "Pbam", "property": "Bader charges", "method": {"name": "r²SCAN, with Bader's analysis of the density", "program": "our DFT code", "known_error": "In our tests on over 100 crystals, our DFT code's and VASP's mean charges of an element differed by 0.01 e in the median, and by about 0.3 e at most, in perchlorates, where our DFT code's match a calculation with all the electrons."}, "notes": ["A Bader charge is not an oxidation state: in a salt it's usually smaller, and in an alloy it also counts how the atoms share the space.", "Our own script averages the atoms' charges, and gives any maximum of the density on a bond between two like atoms of a non-metal or metalloid to those atoms.", "Electrons between the atoms, as in an electride, count as an atom's unless the density has a maximum there.", "The values leave out spin–orbit coupling."], "structure": {"cell": {"a": 5.668, "b": 11.32, "c": 4.001}, "sites": [["Sc", "4g", 0.2402, 0.129, 0], ["Pt", "2b", 0, 0, 0.5], ["Pt", "4g", 0.2497, 0.3749, 0], ["Pt", "4h", 0.0047, 0.7506, 0.5], ["Au", "2d", 0, 0.5, 0.5]], "relaxed_in": "r²SCAN", "starting_structure": "a guess, made by putting other elements into another crystal's structure, and relaxing or resizing it with learned potentials"}, "values": {"mean_charges_e": {"Sc": 1.72, "Pt": -0.6, "Au": -0.45}, "mean_basin_volumes_Å3": {"Sc": 9.3, "Pt": 18.3, "Au": 18.2}}, "ground_state": {"method": "r²SCAN", "program": "our DFT code", "energy_above_hull_meV_per_atom": 0, "magnetic_order": "none"}, "run_times": {"this_property": ["Our DFT code, r²SCAN single point with Bader charges (16 atoms, 324 k-points): 30 s on 16 vCPUs (Intel Xeon)."]}}